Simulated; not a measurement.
{"material": "Pnnm FeSe₂(010) on I-42d SiO₂(100)", "family": "junctions of semiconductors and insulators", "design": {"substrate": "SiO2 I-42d", "film": "FeSe2", "fit": 1}, "method": "One abrupt interface between two stoichiometric slabs in vacuum, at 0 K, with the film strained to the substrate. Indices are on the axes of each space group's standard setting. Each crystal was relaxed beforehand in r²SCAN+rVV10 in VASP. The learned potential PET-MAD ranked its faces and endings, and with D3 chose the arrangement, and but for magnetic metals and some other magnets set the film's thinning and inner displacements and each slab's far face, which DFT holds as they are. r²SCAN+rVV10 in our DFT code (PAW, 480 eV, dipole correction) relaxed up to 6 Å on each side of the interface, and the same atoms of each slab alone, for up to three pairs of endings. The values are those of the pair with the highest work of separation less the cost of its two cuts, which is the potential's less what the bare slabs gain in DFT. That pair's bare substrate is then looked up in a table, made once beforehand, of the slabs that this library's calculations relaxed for the same cut of that face. The lowest in the same cell and on the same k-mesh is taken, unless one on another mesh, or in a smaller cell that tiles this one, is clearly lower. Any with more paired anions is passed over. The table's slab is run as it stands, in this cell and on this k-mesh, and here it's 1.06 J/m² lower than the search's own. So the work of separation, the substrate's bare levels and the dipole are that slab's. The bare film is the search's own, and may not be its lowest. The field that carries the joined cell's band edges to the interface is still fitted with the search's own slab. Band edges are those of the unstrained bulk crystals in HSE06, plus any spin–orbit shift, lined up by the atoms' potentials in each slab's middle, and followed to the interface along any field there. The spin–orbit shifts of FeSe₂ are from r²SCAN in VASP.", "check_against_measurements": {"summary": "The valence offsets were compared with published measurements on 103 pairs, whatever face was measured, and the conduction offsets on 40, many of them derived from measured gaps. They were 0.91 and 0.93 eV off (root mean square). Half of the valence offsets were within 0.38 eV, but 19 missed by over 1 eV, and the worst by 3.9 eV. Sorted afterwards, those with a face that is said to be made neutral by a partly filled plane, or with a warning of a field, did no better than predicting no change, and those with a gap of over 6 eV were about 1.2 eV off. The work and the dipole are unchecked. About a fifth of the library was added after this comparison: most of its magnets, ordered alloys and semimetals, every crystal of over 24 atoms, and those with Pr, Nd or a noble gas.", "properties": {"valence offset": {"bar": "missed, with a mean error in a change of 0.92 eV, against a bar of 0.35 and 1.76 for predicting no change", "least_change_taken_as_resolved": "0.95 eV"}, "conduction offset": {"bar": "missed, with a mean error in a change of 0.70 eV, against a bar of 0.35 and 1.42 for predicting no change", "least_change_taken_as_resolved": "0.95 eV"}}}, "known_limit": "Our DFT code often warns that a k-mesh, which is shifted off Γ, lacks the crystal's symmetry. For 107 bulk crystals with that warning, the HSE06 gaps were within 0.1 eV of VASP's. Its effect on the slabs is untested.", "warnings": ["Nothing tests how far the two crystals would react in time, or whether this interface could be grown. Other faces, endings or oxygen contents can give very different values."], "caution": "Some of these results are doubtful; see the notes after them.", "substrate": {"formula": "SiO2", "space_group": "I-42d", "lattice_lengths_A": [4.886, 4.886, 7.298], "face": "(100)", "cells_in_the_ending": 1, "outer_planes_before_relaxing": "O, O at 0.7 Å, Si₂ at 1.2 Å, O at 1.7 Å (the cut goes through a plane of O₂, and leaves it partly filled, with O)", "on_the_relaxed_bare_face": "each element's outermost atom lies at a depth of 0.0 Å for O and 1.2 Å for Si", "hse06_gap_eV": 7.83, "r2scan_rvv10_gap_without_spin_orbit_coupling_eV": 6.53, "spin_orbit_coupling_included": false, "bare_ionisation_energy_eV": 9.83, "bare_electron_affinity_eV": 2.0}, "film": {"formula": "FeSe2", "space_group": "Pnnm", "lattice_lengths_A": [4.77, 5.745, 3.572], "face": "(010)", "cells_in_the_ending": 1, "outer_planes_before_relaxing": "Se, Fe at 0.8 Å, Se at 1.5 Å, Se at 2.9 Å", "on_the_relaxed_bare_face": "each element's outermost atom lies at a depth of 0.0 Å for Se and 0.8 Å for Fe", "note": "The lattice lengths are the unstrained crystal's, and the bare levels the strained film's.", "hse06_gap_eV": 1.55, "r2scan_rvv10_gap_without_spin_orbit_coupling_eV": 0.79, "spin_orbit_coupling_included": true, "bare_ionisation_energy_eV": 5.48, "bare_electron_affinity_eV": 3.93}, "fit": "2 cells of FeSe₂(010) on 1 of SiO₂(100), with [100] along [010], in 35.7 Å² and 96 atoms; the film is strained by +2.4% and +2.2% in the plane and −0.6% along its normal", "values": {"valence_offset_eV": 3.85, "conduction_offset_eV": -2.42, "work_of_separation_J_per_m2": 0.66, "shortest_distance_across_A": 1.89, "interface_dipole_eV": -0.49, "alignment": "straddling (type I), with the lower conduction edge in FeSe₂ and the higher valence edge in FeSe₂"}, "standard_errors": {}, "definitions": {"valence_offset_eV": "The film's valence edge less the substrate's.", "conduction_offset_eV": "The film's conduction edge less the substrate's.", "work_of_separation_J_per_m2": "The energy to part the interface into two relaxed slabs, with the film still strained.", "shortest_distance_across_A": "The shortest distance between an atom of the substrate and one of the film.", "interface_dipole_eV": "How far joining raises the film's levels against the substrate's, from where a common vacuum level puts them."}, "search": ["the learned potential PET-MAD, with D3's dispersion, relaxed 32 placings, and has a work of separation of 1.60 J/m² for this one, against its own bare slabs", "SiO₂ ends, before relaxing and in one cell of its face, in O, O at 0.7 Å, Si₂ at 1.2 Å, O at 1.7 Å (the cut goes through a plane of O₂, and leaves it partly filled, with O)", "FeSe₂ ends, before relaxing and in one cell of its face, in Se, Fe at 0.8 Å, Se at 1.5 Å, Se at 2.9 Å"], "other_endings": [], "bonding": "shortest distance across 1.89 Å (Fe–O, the film's atom first); contacts within 1.17 times their covalent radii and 0.7 Å of both atoms' shortest: Fe–O 2.8 per nm² at 1.89 Å, Se–Si 2.8 per nm² at 2.36 Å", "structure": {"cell_A": [[4.886, 0.0, 0.0], [0.0, 7.298, 0.0], [0.0, 0.0, 56.0]], "symbols": "O O Si Si O O O O Si Si O O O O Si Si O O O O Si Si O O O O Si Si O O O O Si Si O O O O Si Si O O O O Si Si O O Se Fe Se Se Fe Se Se Fe Se Se Fe Se Se Fe Se Se Fe Se Se Fe Se Se Fe Se Se Fe Se Se Fe Se Se Fe Se Se Fe Se Se Fe Se Se Fe Se Se Fe Se Se Fe Se", "substrate_atoms": 48, "positions_from_the_learned_potential_A": [[4.09, 0.76, 7.03], [1.07, 2.74, 7.7], [4.72, 1.63, 8.09], [2.17, 3.28, 8.67], [3.63, 2.75, 8.82], [1.86, 4.59, 9.49], [0.54, 1.02, 9.46], [3.74, 6.36, 10.14], [2.49, 5.53, 10.7], [0.04, 0.05, 10.65], [1.29, 6.47, 11.19], [4.36, 0.91, 11.89], [2.97, 4.55, 11.88], [1.22, 2.74, 12.59], [4.89, 1.82, 13.12], [2.44, 3.65, 13.12], [3.66, 2.74, 13.64], [1.92, 4.56, 14.34], [0.53, 0.91, 14.34], [3.66, 6.39, 15.03], [2.44, 5.47, 15.56], [0.0, 0.0, 15.56], [1.22, 6.39, 16.09], [4.36, 0.91, 16.78], [2.97, 4.56, 16.78], [1.22, 2.74, 17.48], [4.89, 1.82, 18.0], [2.44, 3.65, 18.0], [3.66, 2.74, 18.53], [1.92, 4.56, 19.22], [0.53, 0.91, 19.22], [3.66, 6.39, 19.92], [2.44, 5.47, 20.45], [0.0, 0.0, 20.45], [1.22, 6.38, 20.96], [4.5, 0.88, 21.74], [2.84, 4.51, 21.67], [0.62, 3.21, 22.58], [4.54, 1.96, 22.93], [2.14, 3.7, 22.88], [3.01, 2.39, 23.14], [2.2, 4.61, 24.19], [0.12, 1.35, 24.36], [4.42, 6.07, 24.7], [2.9, 5.68, 25.16], [0.48, 0.01, 25.14], [2.05, 7.07, 24.96], [2.79, 5.19, 26.65], [2.55, 1.85, 48.97], [1.3, 3.67, 48.12], [4.69, 1.85, 47.56], [2.26, 3.67, 46.11], [3.64, 1.84, 45.38], [0.15, 3.67, 44.64], [2.6, 1.84, 43.27], [1.2, 3.67, 42.53], [4.69, 1.85, 41.79], [2.25, 3.68, 40.41], [3.65, 1.85, 39.67], [0.16, 3.67, 38.93], [2.6, 1.84, 37.56], [1.2, 3.67, 36.82], [4.69, 1.85, 36.08], [2.25, 3.68, 34.7], [3.65, 1.85, 33.96], [0.16, 3.67, 33.22], [2.59, 1.84, 31.86], [1.2, 3.67, 31.13], [4.7, 1.85, 30.38], [2.2, 3.64, 28.98], [3.71, 1.87, 28.38], [0.15, 3.62, 27.53], [2.55, 5.5, 48.97], [1.3, 0.02, 48.12], [4.69, 5.49, 47.56], [2.26, 0.02, 46.11], [3.64, 5.49, 45.38], [0.15, 0.02, 44.64], [2.6, 5.49, 43.27], [1.2, 0.02, 42.53], [4.69, 5.5, 41.79], [2.25, 0.03, 40.41], [3.65, 5.5, 39.67], [0.16, 0.02, 38.93], [2.6, 5.49, 37.56], [1.2, 0.02, 36.82], [4.69, 5.5, 36.08], [2.25, 0.03, 34.7], [3.65, 5.5, 33.96], [0.16, 0.02, 33.22], [2.61, 5.49, 31.84], [1.2, 0.02, 31.08], [4.7, 5.49, 30.37], [2.29, 0.04, 28.97], [3.64, 5.46, 28.29], [0.07, 0.08, 27.49]], "relaxed_positions_A": [[4.09, 0.76, 7.03], [1.07, 2.74, 7.7], [4.72, 1.63, 8.09], [2.17, 3.28, 8.67], [3.63, 2.75, 8.82], [1.86, 4.59, 9.49], [0.54, 1.02, 9.46], [3.74, 6.36, 10.14], [2.49, 5.53, 10.7], [0.04, 0.05, 10.65], [1.29, 6.47, 11.19], [4.36, 0.91, 11.89], [2.97, 4.55, 11.88], [1.22, 2.74, 12.59], [4.89, 1.82, 13.12], [2.44, 3.65, 13.12], [3.66, 2.74, 13.64], [1.92, 4.56, 14.34], [0.53, 0.91, 14.34], [3.66, 6.39, 15.03], [2.44, 5.47, 15.56], [0.0, 0.0, 15.56], [1.22, 6.39, 16.09], [4.36, 0.91, 16.78], [2.97, 4.56, 16.78], [1.22, 2.74, 17.48], [4.89, 1.82, 18.0], [2.44, 3.65, 18.0], [3.66, 2.74, 18.53], [1.92, 4.56, 19.22], [0.53, 0.91, 19.22], [3.66, 6.39, 19.92], [2.44, 5.47, 20.45], [0.0, 0.0, 20.45], [1.22, 6.39, 20.95], [4.49, 0.88, 21.72], [2.83, 4.51, 21.67], [0.61, 3.21, 22.55], [4.53, 1.96, 22.92], [2.13, 3.7, 22.88], [3.0, 2.38, 23.12], [2.18, 4.61, 24.19], [0.11, 1.36, 24.35], [4.39, 6.08, 24.67], [2.88, 5.67, 25.16], [0.45, 0.01, 25.14], [2.02, 7.05, 24.96], [2.8, 5.16, 26.65], [2.57, 1.86, 48.99], [1.31, 3.68, 48.14], [4.7, 1.86, 47.57], [2.27, 3.69, 46.13], [3.65, 1.86, 45.39], [0.16, 3.68, 44.65], [2.61, 1.86, 43.28], [1.22, 3.69, 42.54], [4.7, 1.87, 41.8], [2.26, 3.7, 40.43], [3.66, 1.86, 39.69], [0.17, 3.68, 38.95], [2.61, 1.86, 37.57], [1.22, 3.69, 36.83], [4.7, 1.87, 36.09], [2.26, 3.7, 34.72], [3.66, 1.86, 33.98], [0.17, 3.68, 33.24], [2.61, 1.86, 31.87], [1.21, 3.68, 31.13], [4.72, 1.87, 30.4], [2.24, 3.66, 29.01], [3.71, 1.9, 28.38], [0.19, 3.64, 27.52], [2.57, 5.51, 48.99], [1.31, 0.03, 48.14], [4.7, 5.51, 47.57], [2.27, 0.04, 46.13], [3.65, 5.51, 45.39], [0.16, 0.04, 44.65], [2.61, 5.51, 43.28], [1.22, 0.04, 42.54], [4.7, 5.52, 41.8], [2.26, 0.05, 40.43], [3.66, 5.51, 39.69], [0.17, 0.03, 38.95], [2.61, 5.51, 37.57], [1.22, 0.04, 36.83], [4.7, 5.52, 36.09], [2.26, 0.05, 34.72], [3.66, 5.51, 33.98], [0.17, 0.03, 33.24], [2.62, 5.51, 31.86], [1.22, 0.03, 31.09], [4.73, 5.51, 30.37], [2.35, 0.03, 29.0], [3.65, 5.49, 28.3], [0.07, 0.1, 27.46]], "largest_force_eV_per_A": 0.032}, "notes_on_the_results": {"warnings": ["The slab of SiO₂ carries a field, by which its levels are put 0.14 eV higher at the interface than in its middle. The values are less sure for that.", "Alone, the slab of SiO₂ has states deep in its gap, as a face that isn't fully reconstructed does. Its bare levels, the dipole and the work may therefore be far from a real surface's, and so may the line-up where the crystals hardly bond.", "Alone, the slab of FeSe₂ has states deep in its gap, as a face that isn't fully reconstructed does. Its bare levels, the dipole and the work may therefore be far from a real surface's, and so may the line-up where the crystals hardly bond.", "The joined cell has rearranged, moving an atom of O in SiO₂ by 1.4 Å, and another search could end elsewhere.", "Alone, the slab of SiO₂ has rearranged, moving an atom of O by 2.2 Å. Its bare levels are that slab's, and the work is measured against it.", "The method joins the film to the table's slab again only where under 0.5 J/m² of work is left, so this joined cell is the search's own, and may not be the lowest. A lower one would have a higher work, and could have another line-up and dipole.", "The comparison with measurements had each search's own bare slabs and joined cell, so it doesn't test a work that is found this way.", "The comparison with measurements had no search of the whole zone, and took every spin–orbit shift from r²SCAN, so it doesn't test how the edges of FeSe₂ are found here."]}, "run_times": ["structure search with the learned potential PET-MAD and D3 (96 atoms): 211 s on 16 vCPUs (AMD EPYC).", "r²SCAN+rVV10 potentials and edges of a bulk crystal in our DFT code, 2 runs (6 atoms): 6 s each on 16 vCPUs (AMD EPYC).", "HSE06 band edges of a bulk crystal in our DFT code, 2 runs (6 atoms): 8 to 12 s each on 16 vCPUs (AMD EPYC).", "r²SCAN+rVV10 relaxation of a slab in our DFT code, 3 runs (48 to 96 atoms): 40 to 306 s each on 16 vCPUs (AMD EPYC, Intel Xeon).", "r²SCAN+rVV10 single point of a slab in our DFT code, 3 runs (48 to 96 atoms): 27 to 127 s each on 16 vCPUs (AMD EPYC, Intel Xeon).", "r²SCAN+rVV10 single point of the table's slab in our DFT code (48 atoms): 32 s on 16 vCPUs (AMD EPYC).", "HSE06 band edges of SiO₂, at listed points and over the zone, in our DFT code (6 atoms): 9 s on 16 vCPUs (AMD EPYC).", "HSE06 band edges of FeSe₂, at listed points and over the zone, in our DFT code (6 atoms): 11 s on 16 vCPUs (AMD EPYC)."]}